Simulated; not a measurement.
{"property": "local vibrational modes of a defect", "host": "wurtzite GaN", "formula": "GaN", "defect": "O on a site of N paired with Sn on a site of Ga", "symbol": "O_N–Sn_Ga", "charge": "0", "space_group_of_the_host": "P6_3mc", "series": ["Local modes of O on a site of N paired with another defect, in wurtzite GaN", "Local modes of O_N–Sn_Ga in wurtzite GaN, by charge", "Local modes of O_N–Sn_Ga(0) across hosts"], "method": "Every value is calculated by DFT, and not measured, in the plane-wave PAW program VASP 6.6.1, and is in the meta-GGA r²SCAN unless it's under another method's name. The cell has 72 sites, on the lattice of r²SCAN in our DFT code, with one mean-value k-point, a cutoff of 500 eV and the PAW files Ga_d_GW, N_GW_new, O_GW_new and Sn_d. Each run began with a rough one in PBEsol. The form and spin that it starts from were the lowest at this charge in HSE06, in a search of many sites, shapes and spins in our DFT code, on an earlier build, in which this charge is stable for some Fermi levels. That leaves out states whose carrier spreads into the host's bands. Such a search misses a lower form in about 4% of cases. r²SCAN relaxed that start, and moved the light atom (O#1) by ±0.02 Å along three axes. The other force constants began as the perfect supercell's in r²SCAN, with guessed springs for new bonds. Those that a local mode needs were then calculated, by further moves along it, until at least 95% of it lay along calculated moves. That analysis is by our own code. To compare methods, the screened hybrid HSE06 and the GGAs PBEsol and RPBE were each set to relax the defect in that cell, and to move it there along the highest of those modes, up to three (only the highest of a degenerate set), allowing for a small change in their shape. All keep that one lattice. Each method's own would change its values. There is no dispersion term, spin–orbit coupling, temperature or zero-point expansion of the lattice.", "lab_check": "For modes of heavier atoms, r²SCAN passed a check against 45 measured lines in semiconductors, with none in an oxide. It found no mode for one. Its harmonic values of the rest were 2.0% off on average and 9% at worst, and its changes between defects in one host were 8% off, with the right sign in 269 of the 270 that were over 3%. HSE06 was about 2% off, and PBEsol and RPBE 3 to 4% too low. Over both H and heavier atoms, 45 isotope shifts were 4.6% off. Most of the measured lines were read in abstracts, reviews and tables, and no mode in a gap of the host's bands was among them.", "known_error": "In 95 defects in oxides, nitrides and other crystals with wide gaps, a cell of about twice this size changed local modes by 0.5% on average and 2.6% at most, but for one that relaxed otherwise. A 2×2×2 k-mesh changed those of about 120 defects by 0.2% on average and 3% at most. Harder PAW files at 950 eV changed 115 defects' modes by 0.5% on average and 7% at most. Moving every atom changed three defects' by at most 0.2%. A mode near a band's edge can count as local in one cell and not in another, and one can be missed if it's weakly localised, above all in a gap, or if it lies mostly on a displaced neighbour. Under 1,000 cm⁻¹ HSE06's values, which come from its forces, are now and then rough. ", "definitions": "A local mode here lies outside the perfect crystal's phonon bands (over 1% above their top, or in a gap and 2.5% clear of them), and has at least 30% of its kinetic energy on the light atoms and their neighbours. The defect's other atoms may have modes of their own, which are given apart, and only where they were calculated and lie over 2% above the bands. The point group is that of the atoms within about 3 Å of the defect, to 0.05 Å. Modes that it makes degenerate are given as one, at their mean, since the cell's shape and its k-points can split them, and can lower the point group too. Wavenumbers are harmonic unless they're called anharmonic, and are for each element's commonest isotope. Whether a mode shows in infrared absorption or Raman scattering isn't calculated. A light atom's force constants and own wavenumbers are with every other atom held, along its three principal axes, and aren't lines of a spectrum. Its quartiles are those of the wavenumbers among which its kinetic energy along that axis is shared once all atoms move. Inside the host's bands these are rough, since they rest mostly on the perfect crystal's force constants, and are no sharp lines. A small v is a vacancy.", "structure_in_r²SCAN": {"shape": "One O lies 0.91 Å from a 4-fold site of N, with 3 Ga at 1.89 to 1.91 Å. One Sn lies on a 4-fold site of Ga, with 3 N at 2.14 Å and 1 O at 2.70 Å. Those two atoms are 2.70 Å apart.", "point_group": "Cs", "atoms_Å": {"O#1": "0.000 0.000 0.000", "Ga#2": "-0.653 0.386 -1.729", "Ga#3": "-0.660 -1.494 0.988", "Ga#4": "0.966 1.317 0.992", "Sn#5": "-2.166 1.268 1.005"}, "largest_force_left_eV/Å": 0.009}, "electrons_in_r²SCAN": {"net_spin_μB": 0, "least_gap_within_one_spin_at_the_k_point_eV": 2.06, "energies_of_other_net_spins_above_it_unrelaxed_eV": {"2 μB": 2.03}}, "top_of_the_host's_phonon_bands_in_r²SCAN": "742 cm⁻¹, from the force constants of a perfect cell of 156 sites. Those lack the long-range field of the longest longitudinal optical waves, which may lie higher, or in a gap. Without that field a gap among the optical bands can also close, and a mode in it then isn't listed.", "local_modes": [{"r²SCAN_wavenumber_cm⁻¹": 357, "degeneracy": 1, "lies": "in the gap between the host's phonon bands, from 342 to 538 cm⁻¹", "shares_of_its_kinetic_energy": {"O#1": 0.24, "Ga#4": 0.13, "Ga#3": 0.12, "Ga#2": 0.08}, "moves_for_a_longest_of_1": {"O#1": "0.80 -0.47 -0.36", "Ga#2": "-0.13 0.10 -0.23", "Ga#3": "-0.20 -0.20 0.20", "Ga#4": "0.05 0.30 0.18", "Sn#5": "-0.05 0.05 0.03"}, "changes_of_bonds_with_those_moves": {"O#1–Ga#2": 0.32, "O#1–Ga#3": 0.43, "O#1–Ga#4": 0.44}, "direction_of_O#1's_move": "69° from the c axis", "isotopes_in_r²SCAN": [{"change": "¹⁸O in place of ¹⁶O at O#1", "wavenumber_cm⁻¹": 353, "shift_cm⁻¹": -4.0}], "by_method_cm⁻¹": {"r²SCAN": 357, "HSE06": 357, "PBEsol": 342, "RPBE": 348}, "methods'_range_as_%_of_their_mean": 4.3}], "light_atoms_in_r²SCAN": [{"atom": "O#1", "neighbours_Å": {"Ga#2": 1.888, "Ga#3": 1.909, "Ga#4": 1.911}, "principal_axes": [{"axis": "0.27 -0.26 0.93", "force_constant_eV/Å²": 19.5, "own_wavenumber_cm⁻¹": 575, "quartiles_cm⁻¹": [550, 560, 640]}, {"axis": "0.52 0.85 0.09", "force_constant_eV/Å²": 18.4, "own_wavenumber_cm⁻¹": 560, "quartiles_cm⁻¹": [540, 540, 590]}, {"axis": "0.81 -0.46 -0.36", "force_constant_eV/Å²": 6.25, "own_wavenumber_cm⁻¹": 326, "quartiles_cm⁻¹": [260, 300, 360]}]}], "bonds_by_method_Å": {"mean from O#1 to Ga#2, Ga#3 and Ga#4": {"r²SCAN": 1.903, "HSE06": 1.9, "PBEsol": 1.907, "RPBE": 1.914}}, "host_crystal": {"primitive_cell_Å": ["3.1839 0.0000 0.0000", "-1.5920 2.7574 0.0000", "0.0000 0.0000 5.1846"], "supercell_matrices": {"72 sites": [[-2, 1, 1], [2, -1, 1], [3, 3, 1]]}}, "run_times": ["r²SCAN relaxation, force constants and local modes, in VASP, in the small cell (72 atoms): 4,596 s on 16 vCPUs (AMD EPYC).", "HSE06 relaxation and displacements, in VASP, in the small cell (72 atoms): 1,716 s on 32 vCPUs (AMD EPYC).", "PBEsol relaxation and displacements, in VASP, in the small cell (72 atoms): 268 s on 16 vCPUs (AMD EPYC).", "RPBE relaxation and displacements, in VASP, in the small cell (72 atoms): 228 s on 16 vCPUs (Intel Xeon).", "r²SCAN single point at another spin, in VASP, in the small cell (72 atoms): 192 s on 16 vCPUs (AMD EPYC)."]}